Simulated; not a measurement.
{"property": "how strain changes a point defect's energies", "host": "β-Ga2O3", "formula": "Ga2O3", "defect": "Sn on a site of Ga paired with Zn on a site of Ga", "symbol": "Sn_Ga–Zn_Ga", "method": "Plane-wave PAW DFT, in a supercell of 170 sites with one k-point away from Γ, Gaussian smearing of 0.01 eV and no symmetry, at 0 K and without vibrations, dispersion or spin–orbit coupling. Each charge starts from its own lowest site, structure and spin, which a search of many sites, rebonded shapes and random moves had found in r²SCAN and HSE06, without strain and with an older build. HSE06 relaxed the atoms to 0.005 eV/Å without strain, and to 0.01 at each strain of the series. DD-r²SCAN, r²SCAN and HSEsol each moved the atoms again, without strain. Each method has its own lattice and elastic constants, and its cutoff's middle is 510 eV in HSE06, 570 eV in DD-r²SCAN, 570 eV in r²SCAN and 570 eV in HSEsol. DD-r²SCAN is a dielectric-dependent global hybrid on r²SCAN, whose 26.5% of exact exchange is the inverse of r²SCAN's optical permittivity. G₀W₀ gives only the slope of the host's gap, on r²SCAN's orbitals and lattice and among 4×2×2 k-points, and warned that its gap or screening isn't converged. Each relaxed cell was searched for lower electronic states, with an open shell's net spin held. A strained one starts from the unstrained structure and magnetic order, so another form may come lower under strain. Dipoles come from the stress less the perfect supercell's, averaged over the defect's own symmetry. Charged formation energies have Kumagai and Oba's correction, with r²SCAN's static permittivity and its slope in the strain. Their dipoles take the band edge's own slope, in place of the program's estimated offset.", "known_error": "Against measurements, and as a share of their mean size, HSE06 missed the volumes of 12 dopants in Si, Ge, GaAs and diamond by 20% on average, the pressure shifts of 16 levels in Si, Ge, GaAs and InP by 19%, and the traceless dipoles of 6 defects in Si and diamond by 26%, with every clear sign right. Most of those levels' shifts are largely the band's own. No other host was checked, and so no oxide or nitride.", "definitions": "Strain and stress are positive in tension. The conventional cell's a lies along x and its b in the plane of x and y, and tensors are listed as xx, yy, zz, yz, xz and xy. The elastic dipole is minus the formation energy's slope in the strain, with the atoms' chemical potentials fixed. The relaxation volume is that energy's slope in the pressure, where 1 Å³ is 6.24 meV/GPa. It's the crystal's change of volume at a fixed number of sites. An atom's listed neighbours are only its nearest, and may leave out bonds that are over about a tenth longer. A charged defect's values depend on where its electrons go, and have the Fermi level tied to the valence band's top unless they name the conduction band. Where a strain splits either edge, dipoles and slopes take its mean, while the series takes the highest valence state and the lowest conduction one. Under biaxial strain the crystal is a film on the named plane with a free face, and under uniaxial stress a bar along the named direction with free sides, both by linear elasticity. The values hold only for the printed form and its copies under the host's symmetry. Any form on an unlike site or along an unlike bond wasn't strained, though it can lie close in energy and have slopes of the other sign.", "notes": ["At the charge +2: In the search this pair lay above its separated parts at every Fermi level, so it isn't bound, and would last only while they can't move.", "All the methods share a supercell and k-point that needn't have the host's symmetry. Where an unpaired electron has nearly equal orbitals to choose from, that can pick one or turn the dipole.", "r²SCAN has no value for the charge +1, since its spin was shared out differently."], "host_crystal": {"space_group": "C2/m", "a_b_c_Å": {"HSE06": [12.279, 3.042, 5.808], "DD-r²SCAN": [12.163, 3.017, 5.77], "r²SCAN": [12.256, 3.04, 5.809], "HSEsol": [12.166, 3.019, 5.764]}, "β_in_HSE06_degrees": 103.8, "volume_per_atom_Å3": {"HSE06": 10.53, "DD-r²SCAN": 10.28, "r²SCAN": 10.51, "HSEsol": 10.28}, "bulk_modulus_GPa": {"HSE06": 181, "DD-r²SCAN": 197, "r²SCAN": 181, "HSEsol": 190}, "elastic_constants_in_HSE06_GPa": {"C11": 246, "C12": 127, "C13": 135, "C15": -19, "C22": 357, "C23": 81, "C25": 14, "C33": 358, "C35": 8, "C44": 52, "C46": 18, "C55": 76, "C66": 99}, "band_gap_eV": {"HSE06": 4.19, "DD-r²SCAN": 5.74, "r²SCAN": 3.02, "HSEsol": 4.31}, "gap_under_pressure_meV_per_GPa": {"HSE06": 46.3, "DD-r²SCAN": 44.7, "r²SCAN": 45.0, "HSEsol": 44.4, "G₀W₀": 53.8}, "dipole_to_add_per_unit_charge_for_the_conduction_band_in_HSE06_eV": [8.4, 7.8, 9.0, 0.0, -0.6, 0.0]}, "states": [{"charge": 2, "net_spin_μB": 2, "structure_in_HSE06": {"point_group_within_0.04_Å": "1", "in_words": "One Sn has 6 O at 1.98 to 2.11 Å, and lies on a site of Ga, which in the perfect crystal has 6 neighbours at a mean 2.00 Å. One Zn has 4 O at 1.86 to 1.98 Å, and lies 0.17 Å from a site of Ga, which in the perfect crystal has 4 neighbours at a mean 1.84 Å. The largest moments, in μB, are 0.82 on O and 0.66 on O.", "nearest_atoms_Å": ["Zn -1.50 -0.76 -0.25", "Sn 1.50 0.76 0.25", "O -2.85 -0.78 1.04", "O -0.44 0.81 -0.12", "O -1.78 -0.80 -2.17", "O -0.41 -2.37 0.09", "O 1.87 2.34 -0.96", "O 1.81 -0.86 -0.94", "O 3.45 0.74 0.91", "O 1.38 -0.80 1.66", "O 1.35 2.28 1.68"]}, "Bader_charges_and_volumes_in_HSE06": "Sn +2.62 e and 9.5 Å³; Zn +1.38 e and 9.8 Å³; the perfect host's Ga +2.01 e and 7.7 Å³; the perfect host's O -1.34 e and 12.4 Å³", "elastic_dipole_eV": {"HSE06": [14.0, 15.8, 10.8, -0.7, 1.5, 0.0], "DD-r²SCAN": [14.5, 16.8, 13.0, -0.4, 1.6, 0.0], "r²SCAN": [11.1, 13.3, 9.4, -0.5, 1.5, -0.1], "HSEsol": [14.1, 15.9, 10.6, -0.7, 1.5, 0.0]}, "relaxation_volume_Å3": {"HSE06": 12.1, "DD-r²SCAN": 12.0, "r²SCAN": 10.0, "HSEsol": 11.6}, "relaxation_volume_with_the_Fermi_level_at_the_conduction_band_Å3": {"HSE06": 26.9, "DD-r²SCAN": 26.3, "r²SCAN": 24.4, "HSEsol": 25.8}, "slopes_of_the_formation_energy": {"meV_per_%_of_biaxial_strain": {"(0 0 1)": {"HSE06": -234, "DD-r²SCAN": -234, "r²SCAN": -187, "HSEsol": -234}}, "meV_per_%_of_strain_under_uniaxial_stress": {"[1 0 0]": {"HSE06": -64, "DD-r²SCAN": -61, "r²SCAN": -46, "HSEsol": -67}}}}, {"charge": 1, "net_spin_μB": 1, "structure_in_HSE06": {"point_group_within_0.04_Å": "m", "in_words": "One Zn has 4 O at 1.87 to 2.02 Å, and lies 0.21 Å from a site of Ga, which in the perfect crystal has 4 neighbours at a mean 1.84 Å. One Sn has 6 O at 2.01 to 2.10 Å, and lies on a site of Ga, which in the perfect crystal has 6 neighbours at a mean 2.00 Å. The largest moments, in μB, are 0.82 on O.", "nearest_atoms_Å": ["Zn 1.68 0.00 -0.24", "Sn -1.69 0.00 0.24", "O 2.63 1.61 -0.13", "O 2.63 -1.61 -0.13", "O 0.20 0.00 1.00", "O -3.66 0.00 -0.16", "O 1.16 0.00 -2.19", "O -1.32 1.56 -1.00", "O -1.32 -1.56 -1.00", "O -1.86 -1.55 1.63", "O -1.86 1.56 1.63"]}, "Bader_charges_and_volumes_in_HSE06": "Zn +1.36 e and 9.9 Å³; Sn +2.61 e and 9.5 Å³", "elastic_dipole_eV": {"HSE06": [9.4, 12.7, 11.8, 0.0, 0.2, 0.0], "DD-r²SCAN": [10.3, 13.8, 12.7, 0.0, 0.4, 0.0], "HSEsol": [9.3, 12.7, 11.7, 0.0, 0.1, 0.0]}, "relaxation_volume_Å3": {"HSE06": 9.8, "DD-r²SCAN": 9.7, "HSEsol": 9.2}, "relaxation_volume_with_the_Fermi_level_at_the_conduction_band_Å3": {"HSE06": 17.2, "DD-r²SCAN": 16.9, "HSEsol": 16.3}, "slopes_of_the_formation_energy": {"meV_per_%_of_biaxial_strain": {"(0 0 1)": {"HSE06": -150, "DD-r²SCAN": -162, "HSEsol": -146}}, "meV_per_%_of_strain_under_uniaxial_stress": {"[1 0 0]": {"HSE06": -19, "DD-r²SCAN": -24, "HSEsol": -19}}}}, {"charge": 0, "net_spin_μB": 0, "structure_in_HSE06": {"point_group_within_0.1_Å": "1", "in_words": "One Zn has 6 O at 1.99 to 2.28 Å, and lies on a site of Ga, which in the perfect crystal has 6 neighbours at a mean 2.00 Å. One Sn has 6 O at 1.99 to 2.11 Å, and lies on a site of Ga, which in the perfect crystal has 6 neighbours at a mean 2.00 Å.", "nearest_atoms_Å": ["Zn 0.01 -1.56 -0.03", "Sn -0.01 1.56 0.03", "O 0.41 0.08 -1.23", "O 0.42 -3.12 -1.19", "O -1.98 -1.47 -0.34", "O -2.00 1.57 -0.34", "O 0.32 3.16 -1.17", "O -0.14 0.12 1.51", "O 1.96 1.60 0.70", "O 1.96 -1.47 0.78", "O -0.17 3.12 1.44", "O -0.14 -3.10 1.47"]}, "Bader_charges_and_volumes_in_HSE06": "Zn +1.40 e and 8.5 Å³; Sn +2.61 e and 9.5 Å³", "elastic_dipole_eV": {"HSE06": [10.3, 12.3, 11.1, -0.3, 0.8, -0.1], "DD-r²SCAN": [10.8, 13.1, 11.9, -0.3, 0.8, -0.1], "r²SCAN": [10.1, 12.2, 11.0, -0.2, 0.7, -0.1], "HSEsol": [10.2, 12.4, 11.2, -0.2, 0.7, -0.1]}, "relaxation_volume_Å3": {"HSE06": 9.8, "DD-r²SCAN": 9.6, "r²SCAN": 9.7, "HSEsol": 9.4}, "slopes_of_the_formation_energy": {"meV_per_%_of_biaxial_strain": {"(0 0 1)": {"HSE06": -160, "DD-r²SCAN": -166, "r²SCAN": -154, "HSEsol": -156}}, "meV_per_%_of_strain_under_uniaxial_stress": {"[1 0 0]": {"HSE06": -34, "DD-r²SCAN": -35, "r²SCAN": -32, "HSEsol": -32}}}}], "levels": [{"transition": "(+2/+1)", "notes": ["These charges' lowest forms are different centres, on unlike sites, along unlike axes or with their parts exchanged. So this level and its shifts hold only if the defect can move from one to the other."], "above_the_valence_band_eV": {"HSE06": 0.35, "DD-r²SCAN": 1.03, "HSEsol": 0.29}, "growth_of_its_distance_from_the_valence_band_meV_per_GPa": {"HSE06": -15, "DD-r²SCAN": -14, "HSEsol": -15}, "growth_of_its_distance_from_the_conduction_band_meV_per_GPa": {"HSE06": 61, "DD-r²SCAN": 59, "HSEsol": 59}}, {"transition": "(+1/0)", "notes": ["These charges' lowest forms are different centres, on unlike sites, along unlike axes or with their parts exchanged. So this level and its shifts hold only if the defect can move from one to the other."], "above_the_valence_band_eV": {"HSE06": 0.56, "DD-r²SCAN": 1.31, "HSEsol": 0.51}, "growth_of_its_distance_from_the_valence_band_meV_per_GPa": {"HSE06": 0, "DD-r²SCAN": -1, "HSEsol": 1}, "growth_of_its_distance_from_the_conduction_band_meV_per_GPa": {"HSE06": 46, "DD-r²SCAN": 46, "HSEsol": 43}}], "agreement_of_the_methods": "Each of the defect's volumes and slopes has 3 to 4 methods. Of the 14 that aren't close to zero, they agree on every sign, and their range is a median 8% of the largest size. They agree on the order of the charges' volumes.", "series_in_HSE06": {"hydrostatic_pressure": {"volume_change_%": [-1.5, 0.0, 1.5], "pressure_GPa": [2.8, 0.0, -2.63], "band_gap_eV": [4.316, 4.19, 4.065], "charge_+2": {"change_in_formation_energy_meV": [206, 0, -203], "the_same_at_the_conduction_band_meV": [457, 0, -454], "mean_distance_from_Sn_to_its_6_nearest_O_Å": [2.043, 2.05, 2.057], "mean_distance_from_Zn_to_its_4_nearest_O_Å": [1.909, 1.919, 1.93]}, "charge_+1": {"change_in_formation_energy_meV": [166, 0, -165], "the_same_at_the_conduction_band_meV": [292, 0, -290], "mean_distance_from_Zn_to_its_4_nearest_O_Å": [1.912, 1.922, 1.933], "mean_distance_from_Sn_to_its_6_nearest_O_Å": [2.043, 2.05, 2.056]}, "charge_0": {"change_in_formation_energy_meV": [168, 0, -165], "mean_distance_from_Zn_to_its_5_nearest_O_Å": [2.057, 2.068, 2.079], "mean_distance_from_Sn_to_its_6_nearest_O_Å": [2.042, 2.049, 2.056]}, "(+2/+1)_between_different_centres_above_the_valence_band_eV": [0.314, 0.353, 0.392], "(+1/0)_between_different_centres_above_the_valence_band_eV": [0.556, 0.555, 0.555]}, "biaxial_strain_on_(0 0 1)": {"strain_%": [-2.0, -1.0, 0.0, 1.0, 2.0], "stress_GPa": [-7.17, -3.62, 0.0, 3.62, 7.17], "volume_change_per_unit_strain": 1.39, "band_gap_eV": [4.386, 4.293, 4.19, 4.038, 3.861], "rise_of_the_valence_top_beyond_its_mean_slope_meV": [-2, -1, 0, 41, 98], "charge_+2": {"change_in_formation_energy_meV": [434, 226, 0, -155, -284], "the_same_at_the_conduction_band_meV": [826, 432, 0, -460, -942], "mean_distance_from_Sn_to_its_6_nearest_O_Å": [2.037, 2.043, 2.05, 2.057, 2.064], "mean_distance_from_Zn_to_its_4_nearest_O_Å": [1.904, 1.911, 1.919, 1.929, 1.938]}, "charge_+1": {"change_in_formation_energy_meV": [293, 148, 0, -109, -203], "the_same_at_the_conduction_band_meV": [489, 251, 0, -261, -532], "mean_distance_from_Zn_to_its_4_nearest_O_Å": [1.905, 1.913, 1.922, 1.932, 1.942], "mean_distance_from_Sn_to_its_6_nearest_O_Å": [2.037, 2.043, 2.05, 2.056, 2.063]}, "charge_0": {"change_in_formation_energy_meV": [309, 157, 0, -161, -325], "mean_distance_from_Zn_to_its_5_nearest_O_Å": [2.05, 2.058, 2.068, 2.078, 2.09], "mean_distance_from_Sn_to_its_6_nearest_O_Å": [2.037, 2.043, 2.049, 2.055, 2.062]}, "(+2/+1)_between_different_centres_above_the_valence_band_eV": [0.212, 0.275, 0.353, 0.399, 0.434], "(+1/0)_between_different_centres_above_the_valence_band_eV": [0.571, 0.565, 0.555, 0.503, 0.433], "notes": ["At +2%, the two levels of the charge +1 are in reverse order, so these forms give it no stable range there, though another of its centres might."]}, "uniaxial_stress_along_[1 0 0]": {"strain_%": [-1.0, 0.0, 1.0], "stress_GPa": [-1.6, 0.0, 1.59], "volume_change_per_unit_strain": 0.39, "band_gap_eV": [4.221, 4.19, 4.157], "charge_+2": {"change_in_formation_energy_meV": [61, 0, -58], "the_same_at_the_conduction_band_meV": [123, 0, -125], "mean_distance_from_Sn_to_its_6_nearest_O_Å": [2.049, 2.05, 2.051], "mean_distance_from_Zn_to_its_4_nearest_O_Å": [1.917, 1.919, 1.921]}, "charge_+1": {"change_in_formation_energy_meV": [18, 0, -16], "the_same_at_the_conduction_band_meV": [49, 0, -49], "mean_distance_from_Zn_to_its_4_nearest_O_Å": [1.92, 1.922, 1.925], "mean_distance_from_Sn_to_its_6_nearest_O_Å": [2.049, 2.05, 2.05]}, "charge_0": {"change_in_formation_energy_meV": [34, 0, -34], "mean_distance_from_Zn_to_its_5_nearest_O_Å": [2.065, 2.068, 2.071], "mean_distance_from_Sn_to_its_6_nearest_O_Å": [2.047, 2.049, 2.051]}, "(+2/+1)_between_different_centres_above_the_valence_band_eV": [0.31, 0.353, 0.396], "(+1/0)_between_different_centres_above_the_valence_band_eV": [0.571, 0.555, 0.537]}}, "run_times": ["HSE06 relaxation and search for lower states of the perfect supercell, in the DFT code (170 atoms): 29 s on one H200.", "HSE06 relaxation and search for lower states, in the DFT code, 3 runs (170 atoms): 31 to 43 s each on one H100.", "HSE06 relaxations and searches for lower states under strain of the perfect supercell, in the DFT code, 2 runs (170 atoms): 53 to 57 s each on one H200.", "HSE06 relaxations and searches for lower states under strain of the perfect supercell, in the DFT code (170 atoms): 91 s on one H100.", "HSE06 relaxations and searches for lower states under strain, in the DFT code, 3 runs (170 atoms): 187 to 264 s each on one H100.", "DD-r²SCAN relaxation and search for lower states of the perfect supercell, in the DFT code (170 atoms): 42 s on one H200.", "DD-r²SCAN relaxation and search for lower states, in the DFT code, 3 runs (170 atoms): 42 to 65 s each on one H100.", "r²SCAN relaxation and search for lower states of the perfect supercell, in the DFT code (170 atoms): 139 s on 8 vCPUs (AMD EPYC).", "r²SCAN relaxation and search for lower states, in the DFT code, 3 runs (170 atoms): 259 to 829 s each on 8 vCPUs (AMD EPYC 9755).", "HSEsol relaxation and search for lower states of the perfect supercell, in the DFT code (170 atoms): 41 s on one H100.", "HSEsol relaxation and search for lower states, in the DFT code, 3 runs (170 atoms): 42 to 62 s each on one H100."]}